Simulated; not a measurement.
{"property": "segregation of a dopant, solute or vacancy to a planar fault", "host": "Pt", "host_structure": "fcc", "fault": "top of the slip by 1/6[1 1 -2] on (1 1 1)", "guest": "V on a site of Pt", "series": ["Guests on sites of Pt at the top of the slip by 1/6[1 1 -2] on (1 1 1) in fcc Pt"], "definition": "A segregation energy is that of the cell with the guest at a site, less that with it at the reference, 10.3 Å from the fault's middle. A negative one means that the fault binds the guest. The crystal has slipped by 0.88 of the vector, where its energy is highest, so a negative one lowers the barrier to slip.", "method": "r²SCAN, with plane waves and PAW, in a fixed periodic cell of 120 sites, in which the faults lie 23 Å apart and the guest 9.7 Å from its images. The learned potential PET-MAD, which knows no charge, relaxed 15 starts, with the guest or its neighbours pushed off each site. r²SCAN relaxed every atom, from each ideal site, keeping each start's symmetry, with each atomic plane's centre held sideways. The plane waves faded out smoothly about a cutoff of 570 eV, with Gaussian smearing of 0.2 eV, and energies are taken to zero width. It was relaxed on 4×4×1 k-points, and its energy is on 7×7×2. The DFT code's search for lower electronic states ran on each final structure, on the coarser mesh, and included magnetic ones. PBEsol and RPBE repeated the main sites as single points on r²SCAN's structures, at 360 and 360 eV. The structures were scaled by 0.994 for PBEsol and 1.013 for RPBE, which brings the pure host to that functional's own volume. There is no spin–orbit coupling, and no vibration or temperature. Neighbours are listed out to 3.40 Å, or to 1.22 times the nearest one's distance if that is more.", "known_errors": "These segregation energies haven't been checked against measurements. Wider or longer cells, or denser k-meshes, moved the energies of ten substitutional solutes in nonmagnetic elemental metals by 0.005 eV (5%) on average, and at most by 0.02. Larger cells weren't tried in compounds. A search with three times the starts and no symmetry changed one of 13 cases drawn at random, none of them an interstitial, by over 0.01 eV. That was Ni in TiN, by 0.06, which can leave its site in several directions. A metal's expansion is an estimate, corrected by the finer mesh's stress and a guessed stiffness, and can differ by 0.05 Å from its relaxed structure's.", "doubts": ["Some of these results are doubtful; see the notes after them."], "segregation_energy_on_the_site_nearest_the_fault's_middle_eV": {"r2SCAN": 0.039, "PBEsol": 0.022, "RPBE": 0.021}, "agreement": "The methods agree on the sign. They span 0.018, or 66% of their mean size.", "lowest_site_near_the_fault": {"height_ang": -5.74, "segregation_energy_eV": {"r2SCAN": -0.045, "PBEsol": -0.042, "RPBE": -0.041}}, "sites": [{"height_ang": -1.17, "segregation_energy_eV": {"r2SCAN": 0.039, "PBEsol": 0.022, "RPBE": 0.021}, "r2SCAN": {"without_the_guest": {"neighbours_ang": "8 Pt at 2.787, 3 Pt at 2.806, 1 Pt at 2.950", "bader_charge_e": -0.01}, "neighbours_ang": "5 Pt at 2.707, 2 Pt at 2.731, 2 Pt at 2.741, 1 Pt at 2.752, 1 Pt at 2.758, 1 Pt at 2.871", "move_off_the_site_ang": 0.03, "bader_charge_e": 1.48, "segregation_on_the_coarser_mesh_eV": 0.054}}, {"height_ang": -3.47, "segregation_energy_eV": {"r2SCAN": -0.015, "PBEsol": -0.026, "RPBE": -0.02}, "r2SCAN": {"without_the_guest": {"neighbours_ang": "3 Pt at 2.782, 6 Pt at 2.787, 3 Pt at 2.806", "bader_charge_e": 0.01}, "neighbours_ang": "1 Pt at 2.721, 2 Pt at 2.726, 5 Pt at 2.733, 4 Pt at 2.740", "move_off_the_site_ang": 0.04, "bader_charge_e": 1.48, "moment_muB": 0.93, "segregation_on_the_coarser_mesh_eV": -0.016}}, {"height_ang": -5.74, "segregation_energy_eV": {"r2SCAN": -0.045, "PBEsol": -0.042, "RPBE": -0.041}, "r2SCAN": {"without_the_guest": {"neighbours_ang": "6 Pt at 2.784, 6 Pt at 2.787", "bader_charge_e": 0.0}, "neighbours_ang": "3 Pt at 2.707, 3 Pt at 2.727, 6 Pt at 2.734", "move_off_the_site_ang": 0.01, "bader_charge_e": 1.48, "moment_muB": 0.81, "segregation_on_the_coarser_mesh_eV": -0.055}}, {"height_ang": -8.01, "segregation_energy_eV": {"r2SCAN": -0.019}, "r2SCAN": {"without_the_guest": {"neighbours_ang": "12 Pt at 2.786", "bader_charge_e": 0.0}, "neighbours_ang": "6 Pt at 2.716, 6 Pt at 2.735", "move_off_the_site_ang": 0.0, "bader_charge_e": 1.48, "moment_muB": 0.77, "segregation_on_the_coarser_mesh_eV": -0.028}}, {"height_ang": -10.29, "role": "the reference", "stands_at_eV": 0.0, "r2SCAN": {"without_the_guest": {"neighbours_ang": "12 Pt at 2.787", "bader_charge_e": 0.0}, "neighbours_ang": "4 Pt at 2.718, 2 Pt at 2.721, 4 Pt at 2.733, 2 Pt at 2.739", "move_off_the_site_ang": 0.0, "bader_charge_e": 1.48, "moment_muB": 0.83}}], "change_in_the_fault's_energy_for_each_percent_of_those_sites_mJ_per_m2": {"about": "It's an estimate for dilute guests spread at random, with no segregation. One part sums the energies on the 6 atomic planes of Pt nearest the fault, and is uncertain by about 2.7, from the reference alone. The other is from the fault's own stress, as each per cent changes the lattice by −0.052%, taken as alike along all axes.", "r2SCAN": -3.3, "its_parts": {"from_the_sites": -1.0, "from_the_lattice": -2.3}}, "relaxation_volume_at_the_reference_from_the_cell's_pressure_r2SCAN_ang3": -2.4, "clean_fault_r2SCAN": {"energy_mJ_per_m2": 338, "expansion_along_the_normal_ang": 0.09, "volume_for_each_site_ang3": 15.37}, "perfect_crystal_r2SCAN": {"space_group": "Fm-3m (225)", "unstrained_cell_to_which_the_indices_refer": {"a_ang": 3.942, "b_ang": 3.942, "c_ang": 3.942, "alpha": 90.0, "beta": 90.0, "gamma": 90.0}, "bulk_modulus_at_fixed_shape_and_sites_GPa": 271}, "structures_r2SCAN": {"about": "The atoms are those nearest the guest, in Å from it, with z along the fault's normal.", "cell_ang": [[8.361, -4.827, 0.0], [0.0, 9.655, 0.0], [-0.167, 1.513, 22.847]], "at_a_height_of_-1.17_ang": ["V 0.000 0.000 0.000", "Pt -2.705 0.030 -0.013", "Pt -1.323 -2.360 -0.015", "Pt -0.124 1.510 2.244", "Pt 1.247 -0.867 2.241", "Pt -1.333 -0.773 -2.228", "Pt 0.031 1.585 -2.222", "Pt 1.390 -0.770 -2.223", "Pt -1.349 2.383 -0.012", "Pt 1.393 -2.363 -0.016", "Pt 1.399 2.370 0.008", "Pt 2.758 0.023 0.006", "Pt -1.515 -0.879 2.274", "Pt 2.672 1.541 2.334", "Pt -2.790 1.641 -2.308", "Pt 0.028 -3.242 -2.310", "Pt 2.845 1.641 -2.298", "Pt -2.945 1.525 2.320", "Pt -0.149 -3.317 2.318", "Pt -0.134 -0.081 4.589", "Pt 1.254 3.940 2.321", "Pt 4.040 -0.888 2.320", "Pt -4.136 -2.391 -0.017", "Pt -4.132 -0.772 -2.308", "Pt -2.733 -3.196 -2.309", "Pt -1.366 0.819 -4.532", "Pt -1.542 3.921 2.312", "Pt 0.029 -1.597 -4.534", "Pt 2.628 -3.299 2.310", "Pt 1.423 0.818 -4.528"], "at_the_reference": ["V 0.000 0.000 0.000", "Pt -0.001 1.570 -2.216", "Pt 1.362 0.782 2.218", "Pt -1.363 0.782 2.218", "Pt 1.362 -0.792 -2.218", "Pt -1.364 -0.792 -2.217", "Pt -0.001 -1.579 2.217", "Pt 1.367 2.365 0.002", "Pt -1.368 2.365 0.003", "Pt 2.733 -0.005 0.000", "Pt -2.735 -0.005 0.001", "Pt 1.366 -2.373 0.000", "Pt -1.369 -2.374 0.000", "Pt 2.813 1.622 -2.275", "Pt -2.814 1.621 -2.274", "Pt -0.001 3.247 2.277", "Pt 2.814 -1.629 2.276", "Pt -2.816 -1.629 2.276", "Pt -0.001 -3.255 -2.275", "Pt -0.001 1.607 4.515", "Pt 1.394 -0.810 4.514", "Pt 1.394 0.802 -4.516", "Pt -1.396 -0.810 4.514", "Pt -1.396 0.802 -4.516", "Pt -0.001 -1.615 -4.517", "Pt -1.400 3.992 -2.264", "Pt 2.760 3.206 2.266", "Pt 4.158 0.782 2.265", "Pt -2.761 3.206 2.266", "Pt 4.160 -0.790 -2.264"]}, "notes_on_the_results": {"doubts": ["The two farthest sites differ by 0.019 eV, or 42% of the largest energy near the fault, so the reference is that uncertain.", "In PBEsol the largest moments at the main sites are 0, 0, 0 and 0 μB, unlike r²SCAN's, so its energies are of another magnetic state.", "In RPBE the largest moments at the main sites are 0, 0, 0 and 0 μB, unlike r²SCAN's, so its energies are of another magnetic state."]}, "run_times": ["r²SCAN relaxation of the perfect crystal, in the DFT code (1 atoms): 16 s on 8 vCPUs (AMD EPYC).", "r²SCAN single points of the perfect crystal, in the DFT code (10 atoms): 279 s on 8 vCPUs (AMD EPYC).", "r²SCAN relaxations and single points along a slip, in the DFT code, 2 runs (10 atoms): 552 to 7,448 s each on 16 vCPUs (Intel Xeon, Intel Xeon 6975P-C).", "a search of a guest's sites and forms on the learned potential PET-MAD (120 atoms): 42 s on 16 vCPUs (AMD EPYC).", "r²SCAN runs of the wide cell without a guest, in the DFT code, 2 runs (120 atoms): 497 to 2,115 s each on 16 vCPUs (AMD EPYC 9755, Intel Xeon 6975P-C).", "r²SCAN relaxation and single point of a guest at one site, in the DFT code, 5 runs (120 atoms): 196 to 367 s each on one H100.", "PBEsol search for the perfect crystal's volume, in the DFT code (1 atoms): 5 s on 8 vCPUs (AMD EPYC).", "PBEsol single points on r²SCAN's structures, in the DFT code, 3 runs (120 atoms): 38 to 42 s each on one H100.", "PBEsol single points on r²SCAN's structures, in the DFT code (120 atoms): 3,568 s on 16 vCPUs (Intel Xeon).", "RPBE search for the perfect crystal's volume, in the DFT code (1 atoms): 5 s on 8 vCPUs (AMD EPYC).", "RPBE single points on r²SCAN's structures, in the DFT code, 3 runs (120 atoms): 44 to 49 s each on one H100.", "RPBE single points on r²SCAN's structures, in the DFT code (120 atoms): 1,187 s on 16 vCPUs (AMD EPYC 9755)."]}